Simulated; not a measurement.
{"formula": "Ba2Ca3Sb4", "space_group": "P2_1/c", "property": "infrared spectrum", "method": {"name": "r²SCAN+rVV10, from the harmonic vibrations at Γ and the Born charges, with the response to a field in r²SCAN", "program": "dft", "known_error": "In our tests of r²SCAN on 200 measured infrared and Raman lines of 41 crystals, half of the frequencies were within 1.6% and nine in ten within 7%, soft ones worst, but no intensity was compared with a measurement."}, "notes": ["By symmetry, the optical modes are 12Ag + 12Bg, seen in Raman spectra alone; and 14Au + 13Bu, seen in infrared spectra alone.", "Only a few kinds of bond are examined in naming a mode's motion, so it may also stretch others.", "The lines are at their harmonic, transverse frequencies. Stability away from Γ wasn't calculated. Intensities are areas, averaged over directions and for a mole of the formula as it's written. A relative one has the largest as 100, and is null where symmetry forbids the line. Brackets give the direction of the field that is absorbed. Only the main shares of the kinetic energy are given.", "The values leave out spin–orbit coupling.", "The remaining notes are on the crystal's structure and ground state.", "Without spin–orbit coupling, a narrow gap in r²SCAN+rVV10 of a compound of Sb, Te, Hg or Tl can be too wide as well as too narrow."], "structure": {"cell": {"a": 8.249, "b": 9.085, "c": 8.543, "beta": 108.26}, "sites": [["Ba", "4e", 0.3043, 0.1751, 0.4438], ["Ca", "2a", 0, 0, 0], ["Ca", "4e", 0.2321, 0.6434, 0.2156], ["Sb", "4e", 0.0118, 0.6487, 0.8397], ["Sb", "4e", 0.4176, 0.5378, 0.6259]], "relaxed_in": "r²SCAN+rVV10", "starting_structure": "a guess, made by putting other elements into another crystal's structure, and relaxing or resizing it with learned potentials"}, "values": {"infrared_active_lines": 27, "strongest_line_cm-1": 174, "its_intensity_km_per_mol": 352, "total_intensity_km_per_mol": 2094, "highest_polar_longitudinal_frequency_cm-1": 223, "lines": [{"frequency_cm-1": 56, "symmetry": "Bg", "relative_intensity": null, "raman_active": true, "kinetic_energy": "Sb 49%, Ba 45%"}, {"frequency_cm-1": 58, "symmetry": "Au (∥ b)", "relative_intensity": 4, "raman_active": false, "kinetic_energy": "Sb 60%, Ba 37%"}, {"frequency_cm-1": 60, "symmetry": "Au (∥ b)", "relative_intensity": 2, "raman_active": false, "kinetic_energy": "Sb 74%, Ba 22%", "motion": "shifts Sb₂ groups"}, {"frequency_cm-1": 61, "symmetry": "Ag", "relative_intensity": null, "raman_active": true, "kinetic_energy": "Sb 49%, Ba 46%"}, {"frequency_cm-1": 62, "symmetry": "Bu (⊥ b)", "relative_intensity": 5, "raman_active": false, "kinetic_energy": "Sb 58%, Ba 32%"}, {"frequency_cm-1": 66, "symmetry": "Ag", "relative_intensity": null, "raman_active": true, "kinetic_energy": "Ba 91%"}, {"frequency_cm-1": 70, "symmetry": "Bu (⊥ b)", "relative_intensity": 11, "raman_active": false, "kinetic_energy": "Sb 62%, Ba 27%"}, {"frequency_cm-1": 72, "symmetry": "Ag", "relative_intensity": null, "raman_active": true, "kinetic_energy": "Ba 73%, Sb 20%"}, {"frequency_cm-1": 73, "symmetry": "Au (∥ b)", "relative_intensity": 8, "raman_active": false, "kinetic_energy": "Sb 69%, Ba 19%"}, {"frequency_cm-1": 75, "symmetry": "Au (∥ b)", "relative_intensity": 2, "raman_active": false, "kinetic_energy": "Sb 72%, Ba 18%"}, {"frequency_cm-1": 75, "symmetry": "Bg", "relative_intensity": null, "raman_active": true, "kinetic_energy": "Ba 91%"}, {"frequency_cm-1": 76, "symmetry": "Bu (⊥ b)", "relative_intensity": 4, "raman_active": false, "kinetic_energy": "Sb 58%, Ba 37%"}, {"frequency_cm-1": 79, "symmetry": "Ag", "relative_intensity": null, "raman_active": true, "kinetic_energy": "Sb 80%, Ca 19%"}, {"frequency_cm-1": 79, "symmetry": "Bg", "relative_intensity": null, "raman_active": true, "kinetic_energy": "Ba 66%, Sb 34%"}, {"frequency_cm-1": 81, "symmetry": "Au (∥ b)", "relative_intensity": 3, "raman_active": false, "kinetic_energy": "Sb 40%, Ba 40%, Ca 19%"}, {"frequency_cm-1": 82, "symmetry": "Bu (⊥ b)", "relative_intensity": 30, "raman_active": false, "kinetic_energy": "Ba 65%, Sb 29%"}, {"frequency_cm-1": 88, "symmetry": "Ag", "relative_intensity": null, "raman_active": true, "kinetic_energy": "Sb 83%"}, {"frequency_cm-1": 89, "symmetry": "Au (∥ b)", "relative_intensity": 0, "raman_active": false, "kinetic_energy": "Ba 46%, Sb 42%"}, {"frequency_cm-1": 90, "symmetry": "Bg", "relative_intensity": null, "raman_active": true, "kinetic_energy": "Sb 77%, Ca 16%"}, {"frequency_cm-1": 94, "symmetry": "Bu (⊥ b)", "relative_intensity": 21, "raman_active": false, "kinetic_energy": "Sb 61%, Ba 34%", "motion": "shifts Sb₂ groups"}, {"frequency_cm-1": 94, "symmetry": "Ag", "relative_intensity": null, "raman_active": true, "kinetic_energy": "Sb 72%, Ba 21%"}, {"frequency_cm-1": 96, "symmetry": "Au (∥ b)", "relative_intensity": 5, "raman_active": false, "kinetic_energy": "Ca 48%, Ba 31%, Sb 21%"}, {"frequency_cm-1": 96, "symmetry": "Bg", "relative_intensity": null, "raman_active": true, "kinetic_energy": "Sb 71%, Ca 16%"}, {"frequency_cm-1": 98, "symmetry": "Ag", "relative_intensity": null, "raman_active": true, "kinetic_energy": "Sb 91%", "motion": "turns Sb₂ groups"}, {"frequency_cm-1": 99, "symmetry": "Au (∥ b)", "relative_intensity": 69, "raman_active": false, "kinetic_energy": "Sb 63%, Ba 28%"}, {"frequency_cm-1": 100, "symmetry": "Bg", "relative_intensity": null, "raman_active": true, "kinetic_energy": "Sb 73%, Ba 26%", "motion": "turns Sb₂ groups"}, {"frequency_cm-1": 102, "symmetry": "Bu (⊥ b)", "relative_intensity": 15, "raman_active": false, "kinetic_energy": "Sb 72%"}, {"frequency_cm-1": 105, "symmetry": "Bg", "relative_intensity": null, "raman_active": true, "kinetic_energy": "Sb 77%, Ba 22%"}, {"frequency_cm-1": 112, "symmetry": "Bu (⊥ b)", "relative_intensity": 18, "raman_active": false, "kinetic_energy": "Sb 77%"}, {"frequency_cm-1": 112, "symmetry": "Ag", "relative_intensity": null, "raman_active": true, "kinetic_energy": "Sb 47%, Ba 30%, Ca 22%"}, {"frequency_cm-1": 117, "symmetry": "Au (∥ b)", "relative_intensity": 57, "raman_active": false, "kinetic_energy": "Sb 57%, Ca 26%, Ba 17%"}, {"frequency_cm-1": 125, "symmetry": "Bg", "relative_intensity": null, "raman_active": true, "kinetic_energy": "Sb 70%, Ba 18%"}, {"frequency_cm-1": 125, "symmetry": "Bu (⊥ b)", "relative_intensity": 41, "raman_active": false, "kinetic_energy": "Ca 79%"}, {"frequency_cm-1": 131, "symmetry": "Bu (⊥ b)", "relative_intensity": 33, "raman_active": false, "kinetic_energy": "Ca 81%"}, {"frequency_cm-1": 134, "symmetry": "Ag", "relative_intensity": null, "raman_active": true, "kinetic_energy": "Sb 78%, Ca 17%", "motion": "stretches Sb–Sb"}, {"frequency_cm-1": 137, "symmetry": "Bg", "relative_intensity": null, "raman_active": true, "kinetic_energy": "Sb 95%", "motion": "stretches Sb–Sb"}, {"frequency_cm-1": 140, "symmetry": "Ag", "relative_intensity": null, "raman_active": true, "kinetic_energy": "Ca 55%, Sb 37%"}, {"frequency_cm-1": 142, "symmetry": "Bg", "relative_intensity": null, "raman_active": true, "kinetic_energy": "Ca 75%, Sb 18%"}, {"frequency_cm-1": 143, "symmetry": "Au (∥ b)", "relative_intensity": 3, "raman_active": false, "kinetic_energy": "Ca 89%"}, {"frequency_cm-1": 160, "symmetry": "Bu (⊥ b)", "relative_intensity": 67, "raman_active": false, "kinetic_energy": "Ca 86%"}, {"frequency_cm-1": 163, "symmetry": "Au (∥ b)", "relative_intensity": 0, "raman_active": false, "kinetic_energy": "Ca 86%"}, {"frequency_cm-1": 168, "symmetry": "Bg", "relative_intensity": null, "raman_active": true, "kinetic_energy": "Ca 82%, Sb 17%"}, {"frequency_cm-1": 174, "symmetry": "Ag", "relative_intensity": null, "raman_active": true, "kinetic_energy": "Ca 73%, Sb 24%"}, {"frequency_cm-1": 174, "symmetry": "Bu (⊥ b)", "relative_intensity": 100, "raman_active": false, "kinetic_energy": "Ca 85%"}, {"frequency_cm-1": 184, "symmetry": "Au (∥ b)", "relative_intensity": 8, "raman_active": false, "kinetic_energy": "Ca 85%"}, {"frequency_cm-1": 192, "symmetry": "Au (∥ b)", "relative_intensity": 33, "raman_active": false, "kinetic_energy": "Ca 91%"}, {"frequency_cm-1": 194, "symmetry": "Bu (⊥ b)", "relative_intensity": 24, "raman_active": false, "kinetic_energy": "Ca 91%"}, {"frequency_cm-1": 213, "symmetry": "Bu (⊥ b)", "relative_intensity": 22, "raman_active": false, "kinetic_energy": "Ca 89%"}, {"frequency_cm-1": 215, "symmetry": "Bg", "relative_intensity": null, "raman_active": true, "kinetic_energy": "Ca 85%"}, {"frequency_cm-1": 216, "symmetry": "Ag", "relative_intensity": null, "raman_active": true, "kinetic_energy": "Ca 87%"}, {"frequency_cm-1": 221, "symmetry": "Au (∥ b)", "relative_intensity": 10, "raman_active": false, "kinetic_energy": "Ca 91%"}]}, "ground_state": {"method": "r²SCAN+rVV10", "program": "dft", "energy_above_hull_meV_per_atom": 0, "magnetic_order": "none"}, "notes_on_the_results": {"notes": ["The Born charges, as means over directions and each element's atoms, are 2.48 for Ba, 2.09 for Ca and −2.81 for Sb. A line's dipole needn't follow from the mean Born charges, since their principal values run from 1.35 to 2.63 for Ca and from −3.76 to −1.54 for Sb."]}, "run_times": {"this_property": ["r²SCAN+rVV10 finite-difference Γ-point phonons with their ground state (18 atoms, 60 k-points): 4.5 min on 16 vCPUs (AMD EPYC).", "r²SCAN DFPT permittivity and Born charges with their ground state (18 atoms, 60 k-points, further k-points of its own for the field's response): 94 s on 16 vCPUs (AMD EPYC).", "Together these used 98 vCPU-minutes."]}}